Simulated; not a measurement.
{"material": "P6₃/mmc Pt₂B(10-10) on P4/nmm NdSF(001)", "family": "metals on semiconductors and insulators", "design": {"substrate": "NdSF", "film": "Pt2B", "fit": 1}, "method": "One abrupt interface between two stoichiometric slabs in vacuum, at 0 K, with the film strained to the substrate. Indices are on the axes of each space group's standard setting. Each crystal was relaxed beforehand in r²SCAN+rVV10 in VASP. The learned potential PET-MAD ranked its faces and endings, and with D3 chose the arrangement, and but for magnetic metals and some other magnets set the film's thinning and inner displacements and each slab's far face, which DFT holds as they are. r²SCAN+rVV10 in our DFT code (PAW, 480 eV, dipole correction) relaxed up to 6 Å on each side of the interface, and the same atoms of each slab alone, for up to three pairs of endings. The values are those of the pair with the highest work of separation less the cost of its two cuts, which is the potential's less what the bare slabs gain in DFT. Band edges are those of the unstrained bulk crystals in HSE06, plus any spin–orbit shift from r²SCAN in VASP, lined up by the atoms' potentials in each slab's middle, and followed to the interface along any field there.", "check_against_measurements": {"summary": "The barriers were compared with published measurements on 249 pairs, whatever face was measured and with a pair's two barriers related by its measured gap, and were 0.45 eV off for electrons and 0.53 for holes (root mean square), with the largest misses on wide gaps. Their differences between two substrates under one metal beat predicting none, though for electrons only narrowly without the gaps of over 5 eV, but those between two metals on one substrate didn't: they were 0.44 eV off against 0.38, though 70% of those measured at 0.2 eV or more had the right sign. The works were compared with those of 62 pairs, mostly from liquid drops on ceramics or glass and then raised by 28% (the median by which the solid metals' calculated surface energies exceed their liquids' measured surface tensions), and were 0.76 J/m² too high on average, most of all on nitrides, SiC and diamond, and their differences were worse than predicting none (1.04 against 0.54 J/m²). The dipole is unchecked. Where two metals' barriers were calculated to differ by 0.65 eV or more, the measured difference was typically a third of that, so a ranking of metals is the calculation's, and may not hold in real contacts. The 25 electron barriers that were calculated at 0.6 eV or less, with 1.5 eV or more for holes, were 0.5 eV too low on average. About a fifth of the library was added after this comparison: most of its magnets, ordered alloys and semimetals, every crystal of over 24 atoms, and those with Pr, Nd or a noble gas. Eleven electron barriers with those metals, seven of them Cr's, were then 0.77 eV off, or 0.43 without Cr on BN, which was 2.2 eV too low. Three more were stopped unfinished.", "properties": {"electron barrier": {"bar": "missed, with an error in a change of substrate of 0.63 eV, against a bar of 0.40 and 1.31 for predicting no change", "least_change_taken_as_resolved": "0.65 eV"}, "hole barrier": {"bar": "missed, with an error in a change of substrate of 0.80 eV, against a bar of 0.40 and 1.71 for predicting no change", "least_change_taken_as_resolved": "0.8 eV"}}, "failed": {"a barrier's change between two metals on one substrate": "an error of 0.44 eV, against a bar of 0.40 and 0.38 for predicting no change", "work of separation": "an error in a change of 1.04 J/m², against a bar of 0.45 and 0.54 for predicting no change"}}, "known_limit": "Against measurements of liquid metals on crystals with a gap, this method's works of separation did worse than predicting no change. They are those of ideal, clean faces, and can be many times the measured ones, above all on diamond, SiC and nitrides.", "warnings": ["The 4f electrons of Nd are held in the core, as for a trivalent atom, by pslibrary's PAW files with an added f projector that was set by agreement with VASP.", "In real NdSF, 4f levels can lie inside this gap, which may then be narrower, and neither code has them.", "Nothing tests how far the two crystals would react in time, or whether this interface could be grown. Other faces, endings or oxygen contents can give very different values."], "caution": "Some of these results are doubtful; see the notes after them.", "substrate": {"formula": "NdSF", "space_group": "P4/nmm", "lattice_lengths_A": [3.932, 3.932, 6.899], "face": "(001)", "cells_in_the_ending": 1, "outer_planes_before_relaxing": "S, Nd at 0.9 Å, F₂ at 2.4 Å", "on_the_relaxed_bare_face": "each element's outermost atom lies at a depth of 0.0 Å for S, 0.9 Å for Nd and 2.5 Å for F", "hse06_gap_eV": 2.05, "r2scan_rvv10_gap_without_spin_orbit_coupling_eV": 1.61, "spin_orbit_coupling_included": true, "bare_ionisation_energy_eV": 6.93, "bare_electron_affinity_eV": 4.88}, "film": {"formula": "Pt2B", "space_group": "P6_3/mmc", "lattice_lengths_A": [2.923, 2.923, 10.326], "face": "(10-10)", "cells_in_the_ending": 1, "outer_planes_before_relaxing": "Pt₂B, Pt₂B at 0.8 Å, Pt₂B at 2.5 Å", "on_the_relaxed_bare_face": "each element's outermost atom lies at a depth of 0.0 Å for B and 0.3 Å for Pt", "note": "The lattice lengths are the unstrained crystal's, and the bare levels the strained film's.", "bare_work_function_eV": 5.5}, "fit": "3 cells of Pt₂B(10-10) on 6 of NdSF(001), with [1-210] along [120], in 92.8 Å² and 198 atoms; the film is strained by +4.2% and −1.7% in the plane and −1.6% along its normal", "values": {"electron_barrier_eV": -0.01, "hole_barrier_eV": 2.07, "work_of_separation_J_per_m2": 1.09, "shortest_distance_across_A": 1.93, "interface_dipole_eV": 0.64}, "standard_errors": {"electron_barrier_eV": 0.2, "hole_barrier_eV": 0.2, "interface_dipole_eV": 0.2}, "definitions": {"electron_barrier_eV": "The substrate's conduction edge less the Fermi level.", "hole_barrier_eV": "The Fermi level less the substrate's valence edge.", "work_of_separation_J_per_m2": "The energy to part the interface into two relaxed slabs, with the film still strained.", "shortest_distance_across_A": "The shortest distance between an atom of the substrate and one of the film.", "interface_dipole_eV": "How far joining raises the film's levels against the substrate's, from where a common vacuum level puts them.", "standard_errors": "Rough allowances for tied endings, a field in a slab, charge in r²SCAN's bands or a semimetal's gap on the k-mesh. They aren't statistical, and leave out the method's own error."}, "search": ["the learned potential PET-MAD, with D3's dispersion, relaxed 32 placings, and has a work of separation of 1.13 J/m² for this one", "NdSF ends, before relaxing and in one cell of its face, in S, Nd at 0.9 Å, F₂ at 2.4 Å", "Pt₂B ends, before relaxing and in one cell of its face, in Pt₂B, Pt₂B at 0.8 Å, Pt₂B at 2.5 Å", "the potential has no spin, and was given La in place of Nd"], "other_endings": [], "bonding": "shortest distance across 1.93 Å (B–S, the film's atom first); contacts within 1.17 times their covalent radii and 0.7 Å of both atoms' shortest: B–S 2.2 per nm² at 1.93–1.94 Å, Pt–S 6.5 per nm² at 2.36–2.78 Å, Pt–Nd 4.3 per nm² at 3.00–3.81 Å, B–Nd 1.1 per nm² at 3.22 Å", "structure": {"cell_A": [[3.932, 7.864, 0.0], [-7.864, 7.864, 0.0], [0.0, 0.0, 46.08]], "symbols": "S Nd F F Nd S S Nd F F Nd S S Nd F F Nd S S Nd F F Nd S S Nd F F Nd S S Nd F F Nd S S Nd F F Nd S S Nd F F Nd S S Nd F F Nd S S Nd F F Nd S S Nd F F Nd S S Nd F F Nd S S Nd F F Nd S S Nd F F Nd S S Nd F F Nd S S Nd F F Nd S S Nd F F Nd S S Nd F F Nd S Pt Pt B Pt Pt B Pt Pt B Pt Pt B Pt Pt B Pt Pt B Pt Pt B Pt Pt B Pt Pt B Pt Pt B Pt Pt B Pt Pt B Pt Pt B Pt Pt B Pt Pt B Pt Pt B Pt Pt B Pt Pt B Pt Pt B Pt Pt B Pt Pt B Pt Pt B Pt Pt B Pt Pt B Pt Pt B Pt Pt B Pt Pt B Pt Pt B Pt Pt B Pt Pt B", "substrate_atoms": 108, "positions_from_the_learned_potential_A": [[-1.96, 3.93, 7.0], [-3.93, 5.89, 7.95], [-3.93, 3.93, 9.61], [-1.96, 5.89, 9.61], [-1.97, 3.93, 11.25], [-3.93, 5.9, 12.15], [-1.97, 3.93, 14.2], [-3.93, 5.9, 15.05], [-3.93, 3.93, 16.62], [-1.97, 5.9, 16.62], [-1.97, 3.93, 18.2], [-3.93, 5.9, 19.05], [-1.97, 3.93, 21.1], [-3.93, 5.9, 21.95], [-0.01, 11.79, 23.62], [-1.97, 5.92, 23.63], [-1.94, 3.93, 25.18], [-3.87, 5.78, 26.16], [-1.96, 7.86, 7.0], [-3.93, 9.82, 7.95], [-3.93, 7.86, 9.61], [-1.96, 9.83, 9.61], [-1.97, 7.86, 11.25], [-3.93, 9.83, 12.15], [-1.97, 7.86, 14.2], [-3.93, 9.83, 15.05], [-3.93, 7.86, 16.62], [-1.97, 9.83, 16.62], [-1.97, 7.86, 18.2], [-3.93, 9.83, 19.05], [-1.97, 7.86, 21.1], [-3.94, 9.83, 21.96], [-3.91, 7.82, 23.68], [-1.99, 9.8, 23.65], [-1.97, 7.87, 25.29], [-3.94, 9.79, 26.19], [-1.96, 11.8, 7.0], [-3.93, 13.76, 7.95], [-3.93, 11.79, 9.61], [-1.96, 13.76, 9.61], [-1.97, 11.79, 11.25], [-3.93, 13.76, 12.15], [-1.97, 11.8, 14.2], [-3.93, 13.76, 15.05], [-3.93, 11.8, 16.62], [-5.9, 5.9, 16.62], [-1.97, 11.8, 18.2], [-3.93, 13.76, 19.05], [-1.97, 11.8, 21.1], [-3.93, 13.76, 21.97], [-3.95, 11.8, 23.66], [-5.87, 5.9, 23.65], [-2.0, 11.79, 25.21], [-3.78, 13.75, 26.18], [-5.89, 7.86, 7.0], [0.01, 1.96, 7.95], [-7.86, 7.86, 9.61], [-5.89, 9.83, 9.61], [-5.9, 7.86, 11.25], [0.0, 1.97, 12.15], [-5.9, 7.86, 14.2], [0.0, 1.97, 15.05], [0.0, 0.0, 16.62], [-5.9, 9.83, 16.62], [-5.9, 7.86, 18.2], [0.0, 1.97, 19.05], [-5.9, 7.86, 21.1], [-0.0, 1.96, 21.98], [-3.92, 15.72, 23.66], [-5.88, 9.84, 23.64], [-5.88, 7.9, 25.26], [-0.06, 2.04, 25.98], [-5.89, 11.8, 7.0], [0.01, 5.89, 7.95], [0.01, 3.93, 9.61], [1.97, 5.89, 9.61], [-5.9, 11.79, 11.25], [0.0, 5.9, 12.15], [-5.9, 11.8, 14.2], [0.0, 5.9, 15.05], [0.0, 3.93, 16.62], [1.97, 5.9, 16.62], [-5.9, 11.8, 18.2], [0.0, 5.9, 19.05], [-5.9, 11.8, 21.1], [0.01, 5.9, 21.98], [0.02, 3.96, 23.59], [2.02, 5.89, 23.67], [1.97, 3.94, 25.35], [-0.01, 5.91, 26.07], [1.97, 7.86, 7.0], [0.01, 9.82, 7.95], [0.01, 7.86, 9.61], [1.97, 9.83, 9.61], [1.97, 7.86, 11.25], [0.0, 9.83, 12.15], [1.97, 7.86, 14.2], [0.0, 9.83, 15.05], [0.0, 7.86, 16.62], [-1.97, 1.97, 16.62], [1.97, 7.86, 18.2], [0.0, 9.83, 19.05], [1.97, 7.86, 21.1], [-0.01, 9.82, 21.96], [-0.01, 7.89, 23.68], [1.92, 9.81, 23.64], [1.98, 7.83, 25.31], [-0.08, 9.91, 26.15], [-2.99, 3.21, 38.78], [-1.59, 12.29, 38.77], [0.33, 1.18, 38.69], [2.34, 8.34, 38.28], [-6.93, 7.12, 38.29], [-0.98, 10.37, 39.08], [0.34, 9.72, 36.37], [-2.25, 11.0, 36.36], [3.63, 7.72, 36.52], [1.74, 7.02, 35.64], [-3.66, 13.67, 35.65], [-1.6, 9.05, 35.71], [-2.98, 3.12, 33.96], [-1.54, 12.34, 33.96], [0.36, 1.18, 33.94], [2.39, 8.4, 33.13], [-6.91, 7.05, 33.13], [-0.95, 10.36, 33.14], [0.3, 9.76, 31.46], [-2.19, 11.0, 31.43], [3.64, 7.74, 31.46], [1.71, 7.0, 30.69], [-3.62, 13.65, 30.7], [-1.63, 9.12, 30.55], [-2.83, 3.25, 28.86], [-1.43, 12.22, 28.77], [0.5, 1.09, 28.86], [2.45, 8.26, 28.33], [-6.8, 7.03, 28.2], [-0.62, 10.29, 27.96], [-1.68, 5.83, 38.78], [-4.21, 7.05, 38.77], [1.64, 3.8, 38.69], [-0.28, 3.1, 38.28], [-5.62, 9.74, 38.29], [-3.6, 5.13, 39.08], [-2.28, 4.48, 36.37], [-4.87, 5.76, 36.36], [1.01, 2.48, 36.52], [-0.88, 1.78, 35.64], [-6.28, 8.42, 35.65], [-0.29, 11.67, 35.71], [-1.67, 5.74, 33.96], [-4.16, 7.09, 33.96], [1.67, 3.8, 33.94], [-0.23, 3.16, 33.13], [-5.6, 9.68, 33.13], [-3.57, 5.11, 33.14], [-2.29, 4.47, 31.49], [-4.8, 5.7, 31.45], [1.03, 2.47, 31.46], [-0.88, 1.81, 30.68], [-6.23, 8.39, 30.62], [-0.26, 11.66, 30.54], [-1.65, 5.76, 28.89], [-4.12, 7.06, 29.01], [1.76, 3.75, 28.83], [-0.13, 2.98, 28.17], [-5.4, 9.62, 28.19], [-3.58, 5.21, 27.99], [-0.36, 8.45, 38.78], [-2.9, 9.67, 38.77], [2.95, 6.42, 38.69], [1.03, 5.72, 38.28], [-4.31, 12.36, 38.29], [-2.29, 7.75, 39.08], [-0.97, 7.1, 36.37], [-3.56, 8.38, 36.36], [2.32, 5.1, 36.52], [0.43, 4.4, 35.64], [-4.97, 11.05, 35.65], [-2.91, 6.43, 35.71], [-0.36, 8.36, 33.96], [-2.85, 9.71, 33.96], [2.98, 6.42, 33.94], [1.08, 5.78, 33.13], [-4.29, 12.3, 33.13], [-2.26, 7.74, 33.14], [-1.01, 7.12, 31.48], [-3.47, 8.42, 31.47], [2.31, 5.06, 31.46], [0.42, 4.37, 30.59], [-4.92, 11.03, 30.64], [-2.87, 6.39, 30.66], [-0.21, 8.42, 28.99], [-2.61, 9.66, 28.64], [3.0, 6.36, 28.98], [1.07, 5.72, 28.19], [-4.21, 12.34, 28.23], [-2.15, 7.69, 28.7]], "relaxed_positions_A": [[-1.96, 3.93, 7.0], [-3.93, 5.89, 7.95], [-3.93, 3.93, 9.61], [-1.96, 5.89, 9.61], [-1.97, 3.93, 11.25], [-3.93, 5.9, 12.15], [-1.97, 3.93, 14.2], [-3.93, 5.9, 15.05], [-3.93, 3.93, 16.62], [-1.97, 5.9, 16.62], [-1.97, 3.93, 18.2], [-3.93, 5.9, 19.05], [-1.97, 3.93, 21.1], [-3.93, 5.89, 21.93], [-0.01, 11.78, 23.5], [-1.96, 5.91, 23.53], [-1.94, 3.92, 25.03], [-3.87, 5.75, 25.96], [-1.96, 7.86, 7.0], [-3.93, 9.82, 7.95], [-3.93, 7.86, 9.61], [-1.96, 9.83, 9.61], [-1.97, 7.86, 11.25], [-3.93, 9.83, 12.15], [-1.97, 7.86, 14.2], [-3.93, 9.83, 15.05], [-3.93, 7.86, 16.62], [-1.97, 9.83, 16.62], [-1.97, 7.86, 18.2], [-3.93, 9.83, 19.05], [-1.97, 7.86, 21.1], [-3.95, 9.83, 21.95], [-3.92, 7.8, 23.59], [-2.02, 9.81, 23.54], [-1.97, 7.86, 25.13], [-3.95, 9.77, 25.98], [-1.96, 11.8, 7.0], [-3.93, 13.76, 7.95], [-3.93, 11.79, 9.61], [-1.96, 13.76, 9.61], [-1.97, 11.79, 11.25], [-3.93, 13.76, 12.15], [-1.97, 11.8, 14.2], [-3.93, 13.76, 15.05], [-3.93, 11.8, 16.62], [-5.9, 5.9, 16.62], [-1.97, 11.8, 18.2], [-3.93, 13.76, 19.05], [-1.97, 11.8, 21.1], [-3.93, 13.76, 21.96], [-3.95, 11.8, 23.57], [-5.87, 5.89, 23.55], [-2.0, 11.78, 25.08], [-3.78, 13.72, 26.02], [-5.89, 7.86, 7.0], [0.01, 1.96, 7.95], [-7.86, 7.86, 9.61], [-5.89, 9.83, 9.61], [-5.9, 7.86, 11.25], [0.0, 1.97, 12.15], [-5.9, 7.86, 14.2], [0.0, 1.97, 15.05], [0.0, 0.0, 16.62], [-5.9, 9.83, 16.62], [-5.9, 7.86, 18.2], [0.0, 1.97, 19.05], [-5.9, 7.86, 21.1], [0.0, 1.97, 21.96], [-3.92, 15.72, 23.6], [-5.88, 9.83, 23.55], [-5.89, 7.88, 25.15], [-0.05, 2.07, 25.8], [-5.89, 11.8, 7.0], [0.01, 5.89, 7.95], [0.01, 3.93, 9.61], [1.97, 5.89, 9.61], [-5.9, 11.79, 11.25], [0.0, 5.9, 12.15], [-5.9, 11.8, 14.2], [0.0, 5.9, 15.05], [0.0, 3.93, 16.62], [1.97, 5.9, 16.62], [-5.9, 11.8, 18.2], [0.0, 5.9, 19.05], [-5.9, 11.8, 21.1], [0.02, 5.91, 21.95], [0.01, 3.97, 23.48], [2.02, 5.89, 23.58], [1.97, 3.95, 25.22], [-0.01, 5.91, 25.88], [1.97, 7.86, 7.0], [0.01, 9.82, 7.95], [0.01, 7.86, 9.61], [1.97, 9.83, 9.61], [1.97, 7.86, 11.25], [0.0, 9.83, 12.15], [1.97, 7.86, 14.2], [0.0, 9.83, 15.05], [0.0, 7.86, 16.62], [-1.97, 1.97, 16.62], [1.97, 7.86, 18.2], [0.0, 9.83, 19.05], [1.97, 7.86, 21.1], [-0.01, 9.82, 21.93], [-0.03, 7.9, 23.57], [1.91, 9.81, 23.54], [1.99, 7.84, 25.2], [-0.09, 9.9, 25.94], [-2.97, 3.21, 38.59], [-1.58, 12.29, 38.58], [0.34, 1.18, 38.5], [2.36, 8.34, 38.08], [-6.92, 7.11, 38.1], [-0.97, 10.37, 38.89], [0.35, 9.72, 36.18], [-2.23, 11.0, 36.17], [3.64, 7.72, 36.33], [1.76, 7.02, 35.45], [-3.65, 13.66, 35.46], [-1.59, 9.05, 35.52], [-2.97, 3.12, 33.77], [-1.53, 12.33, 33.77], [0.37, 1.18, 33.75], [2.4, 8.4, 32.93], [-6.9, 7.05, 32.94], [-0.94, 10.35, 32.95], [0.36, 9.82, 31.28], [-2.18, 10.93, 31.22], [3.65, 7.72, 31.27], [1.68, 6.92, 30.52], [-3.59, 13.69, 30.53], [-1.61, 9.09, 30.39], [-2.84, 3.3, 28.68], [-1.44, 12.19, 28.57], [0.48, 1.11, 28.7], [2.38, 8.24, 28.16], [-6.76, 7.09, 28.06], [-0.59, 10.29, 27.77], [-1.66, 5.83, 38.59], [-4.2, 7.05, 38.58], [1.65, 3.8, 38.5], [-0.27, 3.1, 38.08], [-5.61, 9.73, 38.1], [-3.59, 5.13, 38.89], [-2.27, 4.48, 36.18], [-4.86, 5.75, 36.17], [1.02, 2.48, 36.33], [-0.87, 1.77, 35.45], [-6.27, 8.42, 35.46], [-0.28, 11.67, 35.52], [-1.66, 5.74, 33.77], [-4.15, 7.09, 33.77], [1.68, 3.8, 33.75], [-0.22, 3.15, 32.93], [-5.59, 9.67, 32.94], [-3.56, 5.11, 32.95], [-2.26, 4.54, 31.31], [-4.82, 5.63, 31.26], [1.05, 2.46, 31.27], [-0.87, 1.74, 30.49], [-6.17, 8.44, 30.42], [-0.24, 11.66, 30.36], [-1.64, 5.8, 28.67], [-4.1, 7.03, 28.86], [1.75, 3.77, 28.67], [-0.16, 2.96, 27.98], [-5.37, 9.68, 27.98], [-3.61, 5.21, 27.8], [-0.35, 8.45, 38.59], [-2.89, 9.67, 38.58], [2.96, 6.42, 38.5], [1.04, 5.72, 38.08], [-4.3, 12.36, 38.1], [-2.28, 7.75, 38.89], [-0.96, 7.1, 36.18], [-3.54, 8.37, 36.17], [2.33, 5.1, 36.33], [0.45, 4.4, 35.45], [-4.96, 11.04, 35.46], [-2.9, 6.42, 35.52], [-0.35, 8.36, 33.77], [-2.84, 9.71, 33.77], [2.99, 6.42, 33.75], [1.09, 5.78, 32.93], [-4.28, 12.29, 32.94], [-2.25, 7.73, 32.95], [-0.98, 7.16, 31.31], [-3.47, 8.37, 31.3], [2.33, 5.05, 31.27], [0.4, 4.29, 30.38], [-4.87, 11.07, 30.43], [-2.85, 6.4, 30.49], [-0.25, 8.44, 28.83], [-2.63, 9.65, 28.43], [2.97, 6.37, 28.83], [1.02, 5.72, 28.01], [-4.19, 12.39, 28.03], [-2.17, 7.7, 28.33]], "largest_force_eV_per_A": 0.034}, "notes_on_the_results": {"warnings": ["The Fermi level has reached r²SCAN's own conduction band, whose carriers hold it back, so the barriers are less sure. The edges are read just behind the relaxed atoms.", "A negative barrier's size isn't reliable, since the edges were corrected after the charge had settled, and the k-mesh misses the band's extremum. It means that there is little or no barrier, and that the other is about the gap."]}, "run_times": ["structure search with the learned potential PET-MAD and D3 (198 atoms): 344 s on 16 vCPUs (AMD EPYC).", "r²SCAN+rVV10 potentials and edges of a bulk crystal in our DFT code (6 atoms): 4 s on 16 vCPUs (AMD EPYC).", "HSE06 band edges of a bulk crystal in our DFT code (6 atoms): 16 s on 16 vCPUs (AMD EPYC).", "r²SCAN+rVV10 relaxation of a slab in our DFT code, 3 runs (90 to 198 atoms): 80 to 680 s each on 16 vCPUs (Intel Xeon).", "r²SCAN+rVV10 single point of a slab in our DFT code (198 atoms): 569 s on 60 vCPUs (Intel Xeon).", "r²SCAN+rVV10 single point of a slab in our DFT code, 2 runs (90 to 108 atoms): 68 to 72 s each on 16 vCPUs (AMD EPYC, Intel Xeon)."]}